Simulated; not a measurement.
{"subject": "Diffusion of the Al interstitial along the coincidence interface of Al-terminated θ-CuAl2(001) with TiN(001)", "series": ["Interstitials diffusing along the coincidence interface of Al-terminated θ-CuAl2(001) with TiN(001), in which the moving element changes", "Diffusion of the Al interstitial along interfaces of CuAl2 (θ phase), in which the liner or cap changes"], "method": "Plane-wave PAW r²SCAN in our DFT code, at a cutoff of 510 eV, with no spin–orbit coupling, zero-point energy, tunnelling or entropy. The periodic cell has 136 sites and one defect, 8.5 Å from its images. Its size is fixed, as are the atoms at its second interface, 15.1 Å away through the CuAl2 and 8.5 Å on the other side. The perfect crystal's cell has 96 sites, and meshes that are about as dense. A learned potential proposed the defect's forms and the hops between them, some of several atoms at once, from 4.5 Å into the CuAl2, where heights are negative, to 1.0 Å beyond the interface. An optimiser of ours then relaxed on r²SCAN's forces the forms that might be lowest, and the forms and saddles of the lowest routes, aiming at 0.03 eV/Å, on 5 k-points and with a Gaussian smearing of 0.25 eV. Those runs had no spin. Each relaxed hop was traced from end to end, in steps that move no atom by more than about 1 Å, so a short one may have no points but its ends and its top. No frequencies were calculated. Each energy is a single point on 35 k-points, with a search for lower electronic states, extrapolated from a smearing of 0.15 eV. There the program solves a few k-points and interpolates to the rest, and the search's trials take a coarser mesh. The other methods are such single points on r²SCAN's deciding structures, on 35 k-points, scaled to their own volume of CuAl2: PBEsol (480 eV, lengths × 1.0011) and RPBE (480 eV, lengths × 1.0199). Lengths, charges and moments are r²SCAN's. A route is a chain of hops that carries the defect on without end, at least partly along the named direction, and its migration barrier is its highest point over that defect's lowest form. Forms with Al on the other element's site, beside an extra atom of that, were sought too, and a barrier counts from one if it's lowest. Hops to them weren't sought systematically, though any that turned up count, and that atom wasn't followed away. The clean interface has the crystal's composition, and a strongly bound defect may mean that a real one doesn't. Each migration barrier counts from the lowest state in its own cell, so where the interface binds the mover it can have a higher one than the crystal and still carry more.", "known_errors": "In random cases without a gap, a second search, twice as hard and on another potential, changed the easiest direction's value by 0.03 eV on average (2% of the mean value), and by over 0.1 eV in 4 of 32, and the other direction's by 0.02 eV on average (1% of the mean value), and by over 0.1 eV in 3 of 32. In tests, mostly of metals' grain boundaries, a new search in a cell of about twice the area changed the easiest direction's value by 0.15 eV on average (8% of the mean value), and by over 0.1 eV in 7 of 12, and the other direction's by 0.13 eV on average (6% of the mean value), and by over 0.1 eV in 3 of 11. One ordered boundary or interface at 0 K isn't a real one, which is more disordered and has many routes.", "lab_check": "This sort missed its lab check, of activation energies along wires' interfaces. Differences between liners or caps were off by 0.39 eV, or 128% of their measured size. Real liners and caps are often amorphous, and ours are crystals.", "clean_interface": {"method": "r²SCAN", "surface_cells_of_wire_and_partner": [1, 4], "angle_between_their_shortest_lattice_vectors_deg": 0.0, "wire_strain_percent": 0, "partner_principal_strains_percent": [0.3, 0.3], "wire_thickness_A": 15.1, "partner_thickness_A": 8.5, "wire_atoms_in_a_full_layer": 12, "wire_atoms_added_at_the_interface": 0, "wires_outer_layers": [{"atoms": 8, "spacing_from_the_partners_first_layer_A": 2.02}, {"atoms": 4, "spacing_from_the_partners_first_layer_A": 3.23}], "pairs_across_the_interface": {"Al-N": {"shortest_A": 1.96, "within_2.3_A": {"pairs_per_nm2": 11.1, "mean_A": 1.96}}, "Al-Ti": {"shortest_A": 2.92, "within_3.37_A": {"pairs_per_nm2": 44.4, "mean_A": 2.97}}, "Cu-N": {"shortest_A": 3.82}, "Cu-Ti": {"shortest_A": 3.28, "within_3.5_A": {"pairs_per_nm2": 5.6, "mean_A": 3.28}}}, "work_of_separation_J_m2": 1.68, "work_of_adhesion_against_a_perfect_face_J_m2": 1.68, "work_of_parting_one_layer_within_the_wire_J_m2": 2.53, "found_by": "learned potentials' searches over translations and the number of the wire's formula units, with the lowest forms relaxed in r²SCAN. The orientation and termination were chosen, and the interface was kept sharp."}, "doubts": ["Some of these results are doubtful; see the notes after them."], "in_the_perfect_crystal": [{"defect": "the Al interstitial", "searched": {"PET-MAD": {"starts": 116, "forms": 3, "paths": 292}, "r²SCAN": {"forms": 4, "paths": 1, "further_tops_looked_at": 4}}, "forms": [{"form": "A", "antisites": ["Al on Cu"], "atoms_between_sites": ["Cu"], "Al_atom_farthest_off_a_site": {"neighbours_A": {"Cu": [2.37, 2.39, 2.44], "Al": [2.65, 2.68, 2.69, 2.7, 2.71, 2.71, 2.74, 2.85]}, "next_atom_beyond_those_A": 4.1, "Voronoi_volume_A3": 13.2, "from_the_nearest_Al_site_A": 2.45}, "host_atoms_well_off_their_sites": 2, "over_the_lowest_form_eV": {"r²SCAN": 0.0}}, {"form": "B", "antisites": ["Al on Cu"], "atoms_between_sites": ["Cu"], "Al_atom_farthest_off_a_site": {"neighbours_A": {"Cu": [2.37, 2.4], "Al": [2.59, 2.64, 2.66, 2.66, 2.66, 2.68, 2.69, 2.69]}, "next_atom_beyond_those_A": 3.66, "Voronoi_volume_A3": 13.4, "from_the_nearest_Al_site_A": 2.54}, "host_atoms_well_off_their_sites": 2, "over_the_lowest_form_eV": {"r²SCAN": 0.32}}, {"form": "C", "antisites": ["Al on Cu"], "atoms_between_sites": ["Cu"], "Al_atom_farthest_off_a_site": {"neighbours_A": {"Cu": [2.37, 2.38], "Al": [2.65, 2.65, 2.66, 2.66, 2.67, 2.67, 2.68, 2.68]}, "next_atom_beyond_those_A": 4.15, "Voronoi_volume_A3": 13.3, "from_the_nearest_Al_site_A": 2.53}, "host_atoms_well_off_their_sites": 2, "over_the_lowest_form_eV": {"r²SCAN": 0.34}}, {"form": "D", "atoms_between_sites": ["Al", "Al", "Al"], "Al_atom_farthest_off_a_site": {"neighbours_A": {"Al": [2.42, 2.42, 2.47, 2.65, 2.65], "Cu": [2.63, 2.63, 2.63, 2.63]}, "next_atom_beyond_those_A": 3.32, "Voronoi_volume_A3": 14.3, "from_the_nearest_Al_site_A": 1.67}, "host_atoms_well_off_their_sites": 1, "over_the_lowest_form_eV": {"r²SCAN": 0.69}}], "main_hops": [{"hop": 1, "between_forms": ["D", "D"], "atoms_that_move_A": [["Al", 1.26], ["Al", 1.12]], "Al_at_the_top": {"neighbours_A": {"Al": [2.44, 2.46, 2.66, 2.71, 2.71], "Cu": [2.66, 2.66]}, "next_atom_beyond_those_A": 3.01, "Voronoi_volume_A3": 15.6}, "top_over_its_two_ends_eV": {"r²SCAN": [0.2, 0.2]}, "top_over_the_lowest_form_eV": {"r²SCAN": 0.89}}], "lowest_route_in_any_direction": {"hops_in_a_repeat": 2, "repeat_A": 6.0, "highest_hop": 1, "migration_barrier_eV": {"r²SCAN": 0.89, "PBEsol": 0.87, "RPBE": 0.72}}}], "at_the_interface": [{"defect": "the Al interstitial", "searched": {"PET-MAD": {"starts": 121, "forms": 3, "paths": 26}, "r²SCAN": {"forms": 5, "paths": 2, "further_tops_looked_at": 1}}, "forms": [{"form": "A", "antisites": ["Al on Cu"], "atoms_between_sites": ["Cu"], "Al_atom_farthest_off_a_site": {"height_A": -4.74, "neighbours_A": {"Cu": [2.41, 2.49], "Al": [2.59, 2.63, 2.63, 2.64, 2.65, 2.66, 2.68, 2.69]}, "next_atom_beyond_those_A": 4.19, "Voronoi_volume_A3": 13.3, "from_the_nearest_Al_site_A": 2.5}, "host_atoms_well_off_their_sites": 2, "over_the_lowest_form_eV": {"r²SCAN": 0.0}}, {"form": "B", "atoms_between_sites": ["Al", "Al"], "Al_atom_farthest_off_a_site": {"height_A": -1.72, "neighbours_A": {"Al": [2.46, 2.6, 2.6, 2.67, 2.77, 2.94], "Cu": [2.67, 2.67], "Ti": [2.79], "N": [3.15]}, "next_atom_beyond_those_A": 3.42, "Voronoi_volume_A3": 15.4, "from_the_nearest_Al_site_A": 1.82}, "host_atoms_well_off_their_sites": 2, "over_the_lowest_form_eV": {"r²SCAN": 0.0}}, {"form": "C", "antisites": ["Al on Cu"], "atoms_between_sites": ["Cu"], "Al_atom_farthest_off_a_site": {"height_A": -2.38, "neighbours_A": {"Cu": [2.41, 2.73], "Al": [2.58, 2.58, 2.61, 2.61, 2.71, 2.74, 2.74, 2.74]}, "next_atom_beyond_those_A": 3.44, "Voronoi_volume_A3": 14.2, "from_the_nearest_Al_site_A": 2.45}, "host_atoms_well_off_their_sites": 2, "over_the_lowest_form_eV": {"r²SCAN": 0.03}}, {"form": "D", "atoms_between_sites": ["Al"], "Al_atom_farthest_off_a_site": {"height_A": -1.79, "neighbours_A": {"Al": [2.49, 2.5, 2.62, 2.63, 2.76, 2.77], "Ti": [2.79], "Cu": [3.0, 3.0, 3.02, 3.03]}, "next_atom_beyond_those_A": 3.4, "Voronoi_volume_A3": 15.4, "from_the_nearest_Al_site_A": 2.19}, "host_atoms_well_off_their_sites": 1, "over_the_lowest_form_eV": {"r²SCAN": 0.15}}, {"form": "E", "atoms_between_sites": ["Al", "Al", "Al", "Al", "Al"], "Al_atom_farthest_off_a_site": {"height_A": -3.48, "neighbours_A": {"Cu": [2.53, 2.54, 2.59, 2.6], "Al": [2.63, 2.63, 2.65, 2.7, 2.8, 2.9]}, "next_atom_beyond_those_A": 3.59, "Voronoi_volume_A3": 15.0, "from_the_nearest_Al_site_A": 1.48}, "host_atoms_well_off_their_sites": 4, "over_the_lowest_form_eV": {"r²SCAN": 1.31}}], "main_hops": [{"hop": 1, "between_forms": ["D", "B"], "atoms_that_move_A": [["Al", 0.79]], "Al_at_the_top": {"height_A": -1.24, "neighbours_A": {"N": [2.2], "Cu": [2.44, 2.44]}, "next_atom_beyond_those_A": 2.73, "Voronoi_volume_A3": 14.6}, "top_over_its_two_ends_eV": {"r²SCAN": [0.0, 0.15]}, "top_over_the_lowest_form_eV": {"r²SCAN": 0.15}}, {"hop": 2, "between_forms": ["B", "D"], "atoms_that_move_A": [["Al", 1.44], ["Al", 0.97]], "Al_at_the_top": {"height_A": -1.27, "neighbours_A": {"N": [2.37], "Cu": [2.47, 2.47], "Al": [2.59, 2.6, 2.61, 2.61], "Ti": [2.64]}, "next_atom_beyond_those_A": 3.23, "Voronoi_volume_A3": 14.4}, "top_over_its_two_ends_eV": {"r²SCAN": [0.28, 0.13]}, "top_over_the_lowest_form_eV": {"r²SCAN": 0.29}}], "lowest_route_along_[010]": {"hops_in_a_repeat": 4, "repeat_A": {"[010]": 6.0, "[-100]": 0.0}, "highest_hop": 2, "migration_barrier_eV": {"r²SCAN": 0.29, "PBEsol": 0.27, "RPBE": 0.26}}, "lowest_route_along_[-100]": {"hops_in_a_repeat": 4, "repeat_A": {"[010]": 6.0, "[-100]": 6.0}, "highest_hop": 2, "migration_barrier_eV": {"r²SCAN": 0.29, "PBEsol": 0.27, "RPBE": 0.26}}}], "result": {"in the perfect crystal": {"migration_barrier_eV": {"r²SCAN": 0.89, "PBEsol": 0.87, "RPBE": 0.72}}, "along [010]": {"migration_barrier_eV": {"r²SCAN": 0.29, "PBEsol": 0.27, "RPBE": 0.26}}, "along [-100]": {"migration_barrier_eV": {"r²SCAN": 0.29, "PBEsol": 0.27, "RPBE": 0.26}}, "segregation_energy_eV_negative_if_bound": {"r²SCAN": -1.04, "PBEsol": -1.06, "RPBE": -0.97}, "easiest_top_over_the_lowest_state_in_the_perfect_crystal_eV": {"r²SCAN": -0.76, "PBEsol": -0.79, "RPBE": -0.71}, "easiest_direction_less_the_perfect_crystal_eV": {"r²SCAN": -0.61, "PBEsol": -0.6, "RPBE": -0.46}, "agreement": "The methods agree on the sign. In r²SCAN, PBEsol and RPBE the migration barrier is lower along the interface. They span 0.15 eV, or 25% of the largest.", "with_the_segregation_energy_counted": {"about": "That difference plus the segregation energy is the change in the activation energy of the flux that this defect carries, while it's dilute and in equilibrium with the perfect crystal. A strongly bound one soon fills its sites, and then gains less. Another defect may carry more.", "easiest_direction_less_the_perfect_crystal_eV": {"r²SCAN": -1.65, "PBEsol": -1.66, "RPBE": -1.43}, "agreement": "The methods agree on the sign. In r²SCAN, PBEsol and RPBE that flux has a lower activation energy along the interface. They span 0.23 eV, or 14% of the largest."}, "second_code": "On the same structures and the relaxations' k-points, r²SCAN gives the easiest route a migration barrier of 0.25 eV in our DFT code and 0.27 eV in VASP, 7% apart.", "log10_rates": {"about": "The common logarithm of (kT/h) exp(−E/kT), per second, with that migration barrier as E. The prefactor is assumed, and entropies and correlation are left out, so it may be off by a few powers of ten. It's for a defect that is already there.", "at_100_C": {"easiest direction": {"r²SCAN": 9.0, "PBEsol": 9.2, "RPBE": 9.4, "spread": 0.4}, "perfect crystal": {"r²SCAN": 0.9, "PBEsol": 1.1, "RPBE": 3.2, "spread": 2.3}}, "at_400_C": {"easiest direction": {"r²SCAN": 11.0, "PBEsol": 11.1, "RPBE": 11.2, "spread": 0.2}, "perfect crystal": {"r²SCAN": 6.5, "PBEsol": 6.6, "RPBE": 7.8, "spread": 1.3}}}}, "structures": {"of": "the Al interstitial, at the interface, relaxed in r²SCAN", "cell_A": [[6.0007, 6.0007, 0.0], [-6.0007, 6.0007, 0.0], [0.0, 0.0, 23.5933]], "interface_at_z_A": 11.8, "symbols": "Cu Cu Ti N Ti N Ti N Ti N Cu Cu Ti N Ti N Ti N Ti N Al Al Al Al Al Al Al Al Cu Cu Cu Cu Cu Cu Cu Cu Cu Cu Ti N Ti N Ti N Ti N Ti N Ti N Ti N Ti N Ti N Ti N Ti N Ti N Cu Cu Cu Cu Cu Cu Cu Cu Cu Cu Ti N Ti N Ti N Ti N Ti N Ti N Ti N Ti N Ti N Ti N Ti N Ti N Al Al Al Al Al Al Al Al Al Al Al Al Al Al Al Al Al Al Al Al Al Al Al Al Al Al Al Al Al Al Al Al Al Al Al Al Al Al Al Al Al", "lowest_form_A": [[0.0, 0.0, 21.01], [3.0, 3.0, 21.01], [4.49, 1.49, 19.11], [3.0, 0.0, 19.08], [4.51, 4.49, 19.11], [3.0, 3.0, 19.1], [1.51, 4.51, 19.11], [0.0, 3.0, 19.08], [1.49, 1.51, 19.11], [0.0, 0.0, 19.1], [0.0, 6.0, 21.01], [3.0, 9.0, 21.01], [4.49, 7.49, 19.11], [3.0, 6.0, 19.08], [4.51, 10.49, 19.11], [3.0, 9.0, 19.1], [1.51, 10.51, 19.11], [0.0, 9.0, 19.08], [1.49, 7.51, 19.11], [0.0, 6.0, 19.1], [1.0, 2.01, 22.21], [5.01, 4.0, 22.21], [4.0, 1.0, 22.21], [2.01, 5.01, 22.21], [1.0, 8.01, 22.21], [5.01, 10.0, 22.21], [4.0, 7.0, 22.21], [2.01, 11.01, 22.21], [3.0, 3.0, 23.41], [0.0, 0.0, 23.41], [0.0, 0.0, 2.19], [3.0, 3.01, 2.2], [3.0, 3.01, 4.6], [0.0, 0.01, 4.58], [0.0, 0.0, 7.02], [3.01, 3.01, 7.02], [3.01, 3.02, 9.56], [-0.02, 0.01, 9.59], [3.0, -0.01, 12.87], [1.49, 4.5, 12.75], [3.01, 2.99, 12.87], [1.5, 1.5, 12.73], [-0.01, 3.0, 12.8], [4.5, 1.5, 12.76], [0.0, -0.01, 12.87], [4.5, 4.5, 12.77], [1.5, 4.5, 14.88], [-0.0, 3.0, 14.88], [1.5, 1.5, 14.87], [-0.0, 0.0, 14.91], [4.5, 1.5, 14.88], [3.0, -0.0, 14.91], [4.5, 4.5, 14.89], [3.0, 3.0, 14.91], [0.0, 3.0, 17.0], [4.5, 1.5, 17.04], [0.0, 0.0, 17.01], [4.5, 4.5, 17.05], [3.0, -0.0, 17.01], [1.5, 4.5, 17.04], [3.0, 3.0, 17.01], [1.5, 1.5, 17.04], [3.0, 9.01, 23.41], [0.0, 6.0, 23.41], [0.0, 6.01, 2.2], [3.0, 9.01, 2.22], [3.0, 9.01, 4.65], [0.0, 6.01, 4.58], [0.01, 6.04, 7.02], [2.97, 8.99, 9.54], [6.0, 8.97, 9.99], [0.01, 6.0, 9.58], [3.0, 6.0, 12.88], [1.49, 10.5, 12.76], [2.99, 9.01, 12.87], [1.49, 7.5, 12.78], [-0.0, 9.0, 12.86], [4.5, 7.5, 12.76], [-0.01, 6.0, 12.87], [4.5, 10.5, 12.73], [1.5, 10.5, 14.89], [-0.0, 9.0, 14.91], [1.5, 7.5, 14.89], [-0.0, 6.0, 14.91], [4.5, 7.5, 14.88], [3.0, 6.0, 14.92], [4.5, 10.5, 14.87], [3.0, 9.0, 14.91], [0.0, 9.0, 17.01], [4.5, 7.5, 17.04], [-0.0, 6.0, 17.01], [4.5, 10.5, 17.04], [3.0, 6.0, 17.01], [1.5, 10.5, 17.04], [3.0, 9.0, 17.01], [1.5, 7.5, 17.05], [3.95, 5.05, 0.99], [2.05, 0.96, 0.99], [0.95, 3.96, 1.0], [5.05, 2.05, 0.99], [0.96, 2.05, 3.36], [5.04, 3.97, 3.37], [3.96, 0.97, 3.36], [2.05, 5.05, 3.37], [3.98, 5.03, 5.78], [2.06, 0.96, 5.76], [0.98, 3.98, 5.78], [5.03, 2.05, 5.8], [1.0, 2.02, 8.03], [5.03, 3.98, 8.15], [2.02, -0.82, 8.21], [2.05, 5.05, 8.12], [4.47, 4.53, 10.8], [1.67, 1.33, 10.77], [1.62, 4.62, 10.82], [4.55, 1.55, 10.79], [3.95, 11.05, 1.0], [2.05, 6.97, 1.0], [0.96, 9.96, 1.0], [5.05, 8.05, 1.0], [0.97, 8.05, 3.38], [5.04, 9.97, 3.39], [3.96, 6.97, 3.38], [2.04, 11.04, 3.38], [3.97, 11.13, 5.74], [2.03, 6.89, 5.76], [0.88, 10.0, 5.77], [5.11, 8.03, 5.76], [-2.05, 6.97, 8.16], [5.13, 10.03, 8.03], [3.98, 6.84, 8.15], [2.97, 9.01, 7.06], [4.33, 10.65, 10.76], [1.52, 7.48, 10.81], [1.43, 10.43, 10.79], [4.35, 7.38, 10.82], [0.81, 8.04, 8.2]], "top_of_the_easiest_route_A": [[0.0, 0.0, 21.01], [3.0, 3.0, 21.01], [4.49, 1.49, 19.11], [3.0, 0.0, 19.08], [4.51, 4.49, 19.11], [3.0, 3.0, 19.1], [1.51, 4.51, 19.11], [0.0, 3.0, 19.08], [1.49, 1.51, 19.11], [0.0, 0.0, 19.1], [0.0, 6.0, 21.01], [3.0, 9.0, 21.01], [4.49, 7.49, 19.11], [3.0, 6.0, 19.08], [4.51, 10.49, 19.11], [3.0, 9.0, 19.1], [1.51, 10.51, 19.11], [0.0, 9.0, 19.08], [1.49, 7.51, 19.11], [0.0, 6.0, 19.1], [1.0, 2.01, 22.21], [5.01, 4.0, 22.21], [4.0, 1.0, 22.21], [2.01, 5.01, 22.21], [1.0, 8.01, 22.21], [5.01, 10.0, 22.21], [4.0, 7.0, 22.21], [2.01, 11.01, 22.21], [3.0, 2.99, 23.41], [-0.01, -0.0, 23.42], [-0.02, -0.03, 2.22], [2.98, 2.98, 2.21], [2.96, 2.96, 4.6], [-0.05, -0.04, 4.62], [-0.07, -0.07, 7.05], [2.95, 2.93, 7.02], [2.95, 3.01, 9.6], [-0.02, -0.05, 9.55], [3.01, 0.01, 12.88], [1.52, 4.52, 12.72], [2.94, 3.04, 12.84], [1.51, 1.5, 12.69], [0.03, 3.03, 12.81], [4.5, 1.5, 12.77], [0.02, 0.03, 12.86], [4.51, 4.51, 12.78], [1.51, 4.51, 14.88], [0.01, 3.01, 14.88], [1.51, 1.5, 14.86], [0.0, 0.01, 14.9], [4.51, 1.51, 14.88], [3.0, 0.0, 14.92], [4.52, 4.5, 14.88], [3.01, 3.01, 14.89], [0.0, 3.0, 17.0], [4.5, 1.5, 17.04], [0.0, 0.01, 17.0], [4.5, 4.5, 17.04], [3.0, 0.0, 17.0], [1.5, 4.5, 17.04], [2.99, 3.0, 17.0], [1.5, 1.51, 17.03], [3.0, 8.99, 23.42], [-0.01, 6.0, 23.41], [-0.02, 5.98, 2.21], [2.97, 8.98, 2.22], [2.96, 8.95, 4.62], [-0.04, 5.96, 4.6], [-0.07, 5.95, 7.02], [2.92, 8.93, 7.05], [2.94, 8.98, 9.55], [0.0, 5.95, 9.6], [3.0, 6.0, 12.88], [1.5, 10.5, 12.78], [3.03, 9.02, 12.86], [1.5, 7.52, 12.78], [-0.01, 8.99, 12.88], [4.51, 7.51, 12.71], [0.03, 5.94, 12.84], [4.5, 10.52, 12.69], [1.5, 10.5, 14.88], [0.0, 9.0, 14.92], [1.5, 7.52, 14.88], [0.0, 6.01, 14.89], [4.5, 7.51, 14.86], [3.01, 6.01, 14.92], [4.5, 10.51, 14.86], [3.01, 9.01, 14.9], [0.0, 9.0, 17.01], [4.5, 7.5, 17.04], [0.0, 5.99, 17.0], [4.51, 10.5, 17.04], [3.0, 6.0, 17.01], [1.5, 10.51, 17.04], [3.01, 9.0, 17.0], [1.5, 7.5, 17.04], [3.94, 5.03, 1.0], [2.03, 0.94, 1.0], [0.94, 3.94, 1.0], [5.04, 2.03, 1.01], [0.93, 2.0, 3.39], [5.0, 3.93, 3.39], [3.93, 0.93, 3.37], [2.01, 5.01, 3.39], [3.91, 4.99, 5.79], [2.02, 0.89, 5.76], [0.87, 3.88, 5.73], [4.99, 1.99, 5.81], [0.92, 1.93, 8.01], [5.0, 3.88, 8.13], [3.91, 0.91, 8.18], [2.01, 5.01, 7.94], [4.63, 4.4, 10.82], [1.78, 1.16, 10.7], [2.15, 5.15, 10.53], [4.57, 1.57, 10.8], [3.94, 11.03, 1.0], [2.03, 6.95, 1.0], [0.94, 9.94, 1.0], [5.03, 8.03, 1.01], [0.93, 8.0, 3.39], [5.0, 9.93, 3.39], [3.93, 6.93, 3.38], [2.0, 11.0, 3.41], [3.89, 11.01, 5.75], [1.99, 6.92, 5.79], [0.91, 9.91, 5.82], [4.96, 7.97, 5.81], [0.88, 8.0, 8.13], [4.93, 9.92, 8.01], [3.86, 6.87, 8.19], [2.03, 11.03, 8.16], [4.16, 10.78, 10.7], [1.39, 7.64, 10.82], [1.41, 10.41, 10.81], [4.46, 7.46, 10.77], [0.35, 3.36, 10.02]]}, "notes_on_the_results": {"doubts": ["For the Al interstitial, at the interface: its lowest form has an atom on another element's site, and might come apart.", "For the Al interstitial, in the perfect crystal: its lowest form has an atom on another element's site, and might come apart."]}, "run_times": ["search for forms and paths on the learned potential PET-MAD (137 atoms): 987 s on 16 vCPUs (AMD EPYC).", "r²SCAN relaxations of forms, paths and saddles in our DFT code, 11 runs (97 to 137 atoms): 185 to 1,784 s each on 8 vCPUs (AMD EPYC, Intel Xeon).", "search for forms and paths on the learned potential PET-MAD, 6 runs (97 to 137 atoms): 2 to 1,956 s each on 8 vCPUs (AMD EPYC).", "r²SCAN single point, with a search for lower electronic states, in our DFT code, 8 runs (136 to 137 atoms): 36 to 49 s each on one H200.", "PBEsol stresses of the perfect crystal, for its lattice, in our DFT code (6 atoms): 51 s on 16 vCPUs (AMD EPYC).", "PBEsol single point, with a search for lower electronic states, in our DFT code, 4 runs (136 to 137 atoms): 20 to 30 s each on one H200.", "RPBE stresses of the perfect crystal, for its lattice, in our DFT code (6 atoms): 49 s on 16 vCPUs (AMD EPYC).", "RPBE single point, with a search for lower electronic states, in our DFT code, 4 runs (136 to 137 atoms): 22 to 34 s each on one H200.", "r²SCAN single point, with a search for lower electronic states, in our DFT code, 6 runs (96 to 97 atoms): 359 to 665 s each on 8 vCPUs (AMD EPYC, Intel Xeon).", "PBEsol single point, with a search for lower electronic states, in our DFT code, 3 runs (96 to 97 atoms): 225 to 239 s each on 8 vCPUs (AMD EPYC, Intel Xeon).", "RPBE single point, with a search for lower electronic states, in our DFT code, 3 runs (96 to 97 atoms): 230 to 293 s each on 8 vCPUs (AMD EPYC, Intel Xeon)."]}